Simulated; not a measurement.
{"material": "amorphous Al₅₂Si₄₈ oxynitride with 38% N", "family": "silicate, aluminate and oxynitride glasses", "design": {"Al": 52, "Mg": 0, "Sr": 0, "La": 0, "Y": 0, "Sc": 0, "Ta": 0, "Ti": 0, "nitrogen": 38}, "nominal_atomic_percent": {"Al": 21.12, "Si": 19.5, "O": 36.82, "N": 22.57}, "method": "One small cell of this glass, which a learned potential quenched from the melt. r²SCAN in the DFT code relaxed the atoms without spin, in a cell whose volume the potential had set, and HSE06 was run on the result. A gap lies between a cell's highest filled and lowest empty levels at Γ, so tail and defect states count. The formation energy is from the elements' crystals and O₂ and N₂ molecules, with no correction. The quench is many orders of magnitude faster than any real melt's, and the glass has no hydrogen or pores, so a deposited film may be denser or lighter. This composition may crystallise, unmix or lose nitrogen when it is really melted.", "check_against_measurements": "None of these values has been checked against measurements.", "atoms_in_the_cell": {"Al": 16, "N": 18, "O": 29, "Si": 16}, "shows_crystalline_order": false, "formation_energy_ev_per_atom": -2.214, "r2scan_gap_ev": 3.696, "hse06_gap_ev": 4.628, "relaxation": {"converged": true, "steps": 13, "energy_change_ev": -0.161, "largest_force_left_ev_per_angstrom": 0.048}, "structure_from_the_learned_potential": {"cubic_cell_side_angstrom": 9.813, "positions_angstrom": {"Al": [[2.319, 4.284, 8.232], [6.644, 6.373, 9.458], [1.311, 1.264, 7.873], [0.901, 3.161, 1.034], [8.405, 7.681, 5.304], [6.935, 8.632, 1.429], [5.382, 0.804, 3.088], [4.138, 4.53, 0.703], [3.11, 6.348, 2.981], [3.678, 4.672, 5.098], [4.226, 1.591, 7.723], [4.561, 7.877, 4.444], [0.134, 0.049, 0.35], [5.937, 1.623, 0.15], [1.012, 5.82, 5.752], [8.25, 5.4, 7.642]], "N": [[7.267, 4.579, 3.027], [5.575, 1.204, 6.415], [0.045, 4.173, 5.162], [5.123, 3.027, 1.507], [8.762, 3.595, 7.794], [6.187, 8.073, 9.688], [9.425, 6.784, 6.728], [4.985, 3.832, 6.149], [2.93, 3.391, 3.88], [3.582, 0.915, 2.7], [0.233, 1.846, 9.665], [4.758, 6.065, 3.997], [6.472, 5.476, 7.91], [1.88, 5.718, 4.146], [0.12, 3.523, 2.715], [4.629, 8.392, 6.16], [7.779, 2.805, 5.157], [1.231, 9.229, 1.764]], "O": [[0.308, 1.685, 6.513], [7.797, 3.385, 0.638], [0.442, 9.341, 8.393], [3.154, 5.713, 1.427], [6.337, 0.498, 1.648], [2.329, 5.001, 6.632], [8.705, 8.848, 1.264], [5.379, 2.836, 8.563], [3.604, 8.013, 8.574], [1.098, 6.997, 9.008], [4.705, 0.535, 9.193], [0.998, 4.597, 9.659], [0.234, 6.612, 1.701], [7.454, 8.932, 6.056], [1.89, 7.878, 6.621], [2.656, 3.082, 1.21], [7.368, 6.344, 4.929], [9.389, 8.097, 3.872], [7.481, 1.29, 9.122], [6.756, 7.298, 2.562], [5.572, 2.282, 3.944], [2.846, 0.359, 7.28], [5.71, 9.266, 4.161], [3.096, 8.139, 3.447], [2.594, 2.554, 8.091], [8.519, 6.054, 9.404], [5.897, 5.276, 0.829], [3.891, 8.624, 1.185], [3.942, 4.802, 8.741]], "Si": [[6.587, 3.976, 1.588], [0.633, 7.825, 7.7], [4.656, 8.714, 9.585], [8.493, 2.534, 9.152], [3.298, 8.597, 7.11], [9.127, 2.927, 6.255], [1.34, 4.095, 3.838], [5.951, 9.47, 5.885], [3.584, 2.581, 2.505], [5.306, 4.314, 7.766], [6.496, 6.063, 3.603], [0.252, 6.053, 0.18], [8.573, 3.774, 3.88], [2.855, 9.299, 2.231], [6.027, 2.57, 5.47], [0.03, 8.14, 2.337]]}}, "structure_relaxed_by_dft": {"cubic_cell_side_angstrom": 9.813, "positions_angstrom": {"Al": [[2.246, 4.214, 8.424], [6.619, 6.393, 9.452], [1.331, 1.234, 7.803], [0.846, 3.114, 1.099], [8.401, 7.721, 5.322], [6.962, 8.667, 1.372], [5.414, 0.808, 3.071], [4.186, 4.588, 0.696], [3.093, 6.343, 2.975], [3.915, 4.632, 4.812], [4.212, 1.589, 7.706], [4.582, 7.87, 4.411], [0.16, 0.05, 0.334], [5.934, 1.636, 0.104], [0.968, 5.8, 5.833], [8.238, 5.414, 7.673]], "N": [[7.309, 4.587, 3.013], [5.54, 1.195, 6.385], [0.045, 4.196, 5.166], [5.098, 3.047, 1.476], [8.722, 3.611, 7.809], [6.196, 8.103, 9.65], [9.37, 6.83, 6.756], [4.992, 3.85, 6.1], [2.99, 3.395, 3.748], [3.628, 0.881, 2.657], [0.19, 1.847, 9.691], [4.828, 6.08, 3.878], [6.445, 5.489, 7.905], [2.048, 5.648, 4.329], [0.175, 3.494, 2.79], [4.638, 8.342, 6.137], [7.785, 2.844, 5.193], [1.258, 9.23, 1.745]], "O": [[0.294, 1.703, 6.499], [7.744, 3.341, 0.628], [0.484, 9.362, 8.368], [3.115, 5.684, 1.434], [6.351, 0.52, 1.615], [1.882, 5.054, 7.04], [8.731, 8.877, 1.253], [5.386, 2.832, 8.512], [3.613, 8.033, 8.561], [1.015, 7.051, 9.099], [4.668, 0.547, 9.205], [0.926, 4.592, 9.803], [0.215, 6.627, 1.774], [7.455, 8.983, 6.043], [1.887, 7.855, 6.647], [2.601, 2.978, 1.132], [7.372, 6.391, 4.9], [9.414, 8.138, 3.893], [7.454, 1.278, 9.05], [6.851, 7.331, 2.502], [5.642, 2.285, 3.917], [2.866, 0.346, 7.21], [5.723, 9.253, 4.136], [3.082, 8.117, 3.443], [2.586, 2.507, 8.122], [8.483, 6.047, 9.46], [5.904, 5.297, 0.853], [3.918, 8.555, 1.191], [3.929, 4.783, 8.744]], "Si": [[6.592, 3.978, 1.596], [0.637, 7.809, 7.725], [4.656, 8.722, 9.58], [8.472, 2.512, 9.135], [3.303, 8.578, 7.081], [9.139, 2.965, 6.281], [1.404, 4.064, 3.905], [5.938, 9.464, 5.87], [3.567, 2.534, 2.39], [5.281, 4.316, 7.739], [6.579, 6.104, 3.534], [0.207, 6.061, 0.254], [8.6, 3.779, 3.906], [2.883, 9.273, 2.216], [6.037, 2.553, 5.461], [0.03, 8.183, 2.353]]}}, "run_times": ["a learned potential's quench at 7 K/ps in LAMMPS, 4 melts to a run, 4 runs (399 to 401 atoms): 3,139 to 5,507 s each on 4 vCPUs (AMD EPYC, Intel Xeon).", "a learned potential's quench of 6 small cells in LAMMPS (79 atoms): 270 s on 4 vCPUs (AMD EPYC).", "r²SCAN relaxation, 6 runs (79 to 81 atoms): 10 to 34 s each on 16 vCPUs (AMD EPYC).", "r²SCAN single point, 6 runs (79 to 81 atoms): 4 to 7 s each on 16 vCPUs (AMD EPYC, Intel Xeon).", "HSE06 single point, 6 runs (79 to 81 atoms): 10 to 16 s each on 16 vCPUs (AMD EPYC, Intel Xeon)."]}